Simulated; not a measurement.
{"property": "local vibrational modes of a defect", "host": "silicon", "formula": "Si", "defect": "C on a site of Si paired with an interstitial Cr", "symbol": "C_Si–Cr_i", "charge": "0", "space_group_of_the_host": "Fd-3m", "series": ["Local modes of C on a site of Si paired with another defect, in silicon", "Local modes of C_Si–Cr_i in silicon, by charge", "Local modes of C_Si–Cr_i(0) across hosts"], "method": "Every value is calculated by DFT, and not measured, in the plane-wave PAW program VASP 6.6.1, and is in the meta-GGA r²SCAN unless it's under another method's name. The cell has 216 sites, on the lattice of r²SCAN in our DFT code, with one mean-value k-point, a cutoff of 500 eV and the PAW files C_GW_new, Cr_pv and Si. Each run began with a rough one in PBEsol. The form and spin that it starts from were the lowest at this charge in HSE06, in a search of many sites, shapes and spins in our DFT code, on an earlier build, in which this charge is stable for some Fermi levels. That leaves out states whose carrier spreads into the host's bands. Such a search misses a lower form in about 4% of cases. r²SCAN relaxed that start, and moved the light atom (C#1) by ±0.02 Å along three axes. The other force constants began as the perfect supercell's in r²SCAN, with guessed springs for new bonds. Those that a local mode needs were then calculated, by further moves along it, until at least 95% of it lay along calculated moves. That analysis is by our own code. To compare methods, r²SCAN, the screened hybrid HSE06 and the GGAs PBEsol and RPBE were each set to relax the defect in a cell of 64 sites with one k-point, and to move it there along the highest of those modes, up to three (only the highest of a degenerate set), allowing for a small change in their shape. All keep that one lattice. Each method's own would change its values. There is no dispersion term, spin–orbit coupling, temperature or zero-point expansion of the lattice.", "lab_check": "For modes of heavier atoms, r²SCAN passed a check against 45 measured lines in semiconductors, with none in an oxide. It found no mode for one. Its harmonic values of the rest were 2.0% off on average and 9% at worst, and its changes between defects in one host were 8% off, with the right sign in 269 of the 270 that were over 3%. HSE06 was about 2% off, and PBEsol and RPBE 3 to 4% too low. Over both H and heavier atoms, 45 isotope shifts were 4.6% off. Most of the measured lines were read in abstracts, reviews and tables, and no mode in a gap of the host's bands was among them.", "known_error": "In four defects in silicon, a 2×2×2 k-mesh changed the local modes in this cell by at most 1.3%. But it changed the two of H beside Pt by 6% and 25%, and H beside Ag didn't converge on it, so a defect with a deep level and a soft bond can be much further off. Harder PAW files at 950 eV changed 115 defects' modes by 0.5% on average and 7% at most. Moving every atom changed three defects' by at most 0.2%. A mode near a band's edge can count as local in one cell and not in another, and one can be missed if it's weakly localised, above all in a gap, or if it lies mostly on a displaced neighbour. Under 1,000 cm⁻¹ HSE06's values, which come from its forces, are now and then rough. ", "definitions": "A local mode here lies outside the perfect crystal's phonon bands (over 1% above their top, or in a gap and 2.5% clear of them), and has at least 30% of its kinetic energy on the light atoms and their neighbours. The defect's other atoms may have modes of their own, which are given apart, and only where they were calculated and lie over 2% above the bands. The point group is that of the atoms within about 3 Å of the defect, to 0.05 Å. Modes that it makes degenerate are given as one, at their mean, since the cell's shape and its k-points can split them, and can lower the point group too. Wavenumbers are harmonic unless they're called anharmonic, and are for each element's commonest isotope. Whether a mode shows in infrared absorption or Raman scattering isn't calculated. A light atom's force constants and own wavenumbers are with every other atom held, along its three principal axes, and aren't lines of a spectrum. Its quartiles are those of the wavenumbers among which its kinetic energy along that axis is shared once all atoms move. Inside the host's bands these are rough, since they rest mostly on the perfect crystal's force constants, and are no sharp lines. A small v is a vacancy.", "notes": ["In the run with a net spin of 6 μB the energy stopped changing before the density was self-consistent, so that energy is rough.", "The partly guessed force constants suggest a further mode above the host's bands, on the defect's other atoms. It wasn't calculated, and may be false."], "structure_in_r²SCAN": {"shape": "One C lies 0.52 Å from a 4-fold site of Si, with 3 Si at 1.92 to 1.95 Å and 1 Cr at 2.07 Å. One Cr lies between the sites, with 1 C at 2.07 Å and 8 Si at 2.39 to 2.94 Å. Those two atoms are 2.07 Å apart.", "point_group": "Cs", "atoms_Å": {"C#1": "0.000 0.000 0.000", "Si#2": "0.921 1.415 -0.920", "Si#3": "-1.325 -0.928 -1.081", "Si#4": "1.081 -0.924 1.327", "Cr#5": "-1.427 -0.482 1.427"}, "largest_force_left_eV/Å": 0.009}, "electrons_in_r²SCAN": {"net_spin_μB": 4, "moments_in_the_atoms'_spheres_μB": {"C#1": -0.06, "Cr#5": 3.29}, "least_gap_within_one_spin_at_the_k_point_eV": 0.88, "energies_of_other_net_spins_above_it_unrelaxed_with_64_sites_and_one_k_point_eV": {"2 μB": 0.74, "6 μB": 1.17}}, "top_of_the_host's_phonon_bands_in_r²SCAN": "519 cm⁻¹, from the force constants of a perfect cell of 216 sites.", "local_modes": [{"r²SCAN_wavenumber_cm⁻¹": 724, "degeneracy": 1, "lies": "39% above the host's phonon bands", "shares_of_its_kinetic_energy": {"C#1": 0.86, "Si#2": 0.09}, "moves_for_a_longest_of_1": {"C#1": "-0.51 -0.69 0.52", "Si#2": "0.11 0.15 -0.11", "Si#3": "0.06 0.07 0.02", "Si#4": "-0.02 0.07 -0.06", "Cr#5": "0.04 0.01 -0.04"}, "changes_of_bonds_with_those_moves": {"C#1–Si#2": 1.21, "C#1–Si#4": -0.48, "C#1–Si#3": -0.47, "C#1–Cr#5": -0.93}, "direction_of_C#1's_move": "8° from a ⟨111⟩ direction", "isotopes_in_r²SCAN": [{"change": "¹³C in place of ¹²C at C#1", "wavenumber_cm⁻¹": 700, "shift_cm⁻¹": -24.3}, {"change": "³⁰Si in place of ²⁸Si at Si#2", "wavenumber_cm⁻¹": 722, "shift_cm⁻¹": -2.2}], "by_method_with_64_sites_and_one_k_point_cm⁻¹": {"r²SCAN": 714, "HSE06": 735, "PBEsol": 705, "RPBE": 707}, "methods'_range_as_%_of_their_mean": 4.2}, {"r²SCAN_wavenumber_cm⁻¹": 641, "degeneracy": 1, "lies": "23% above the host's phonon bands", "shares_of_its_kinetic_energy": {"C#1": 0.77, "Si#4": 0.11, "Si#3": 0.1}, "moves_for_a_longest_of_1": {"C#1": "-0.71 0.00 -0.71", "Si#2": "0.05 0.00 0.05", "Si#3": "0.13 0.08 0.19", "Si#4": "0.19 -0.08 0.13"}, "changes_of_bonds_with_those_moves": {"C#1–Si#4": 1.11, "C#1–Si#3": -1.11}, "direction_of_C#1's_move": "0° from a ⟨110⟩ direction", "isotopes_in_r²SCAN": [{"change": "¹³C in place of ¹²C at C#1", "wavenumber_cm⁻¹": 622, "shift_cm⁻¹": -19.1}], "by_method_with_64_sites_and_one_k_point_cm⁻¹": {"r²SCAN": 628, "HSE06": 664, "PBEsol": 621, "RPBE": 613}, "methods'_range_as_%_of_their_mean": 8.2}], "light_atoms_in_r²SCAN": [{"atom": "C#1", "neighbours_Å": {"Si#2": 1.923, "Si#4": 1.945, "Si#3": 1.945, "Cr#5": 2.074}, "principal_axes": [{"axis": "-0.52 -0.67 0.52", "force_constant_eV/Å²": 20.3, "own_wavenumber_cm⁻¹": 678, "quartiles_cm⁻¹": [720, 720, 720]}, {"axis": "0.71 0.00 0.71", "force_constant_eV/Å²": 14.8, "own_wavenumber_cm⁻¹": 580, "quartiles_cm⁻¹": [640, 640, 640]}, {"axis": "0.48 -0.74 -0.48", "force_constant_eV/Å²": 6.54, "own_wavenumber_cm⁻¹": 385, "quartiles_cm⁻¹": [350, 400, 420]}]}], "bonds_by_method_with_64_sites_and_one_k_point_Å": {"mean from C#1 to Si#2, Si#4 and Si#3": {"r²SCAN": 1.945, "HSE06": 1.937, "PBEsol": 1.951, "RPBE": 1.955}}, "host_crystal": {"primitive_cell_Å": ["0.0000 2.7221 -2.7221", "-2.7221 -2.7221 0.0000", "0.0000 2.7221 2.7221"], "supercell_matrices": {"216 sites": [[-3, -6, -3], [-3, 0, 3], [-3, 0, -3]], "64 sites": [[-2, -4, -2], [-2, 0, 2], [-2, 0, -2]]}}, "run_times": ["r²SCAN relaxation, force constants and local modes, in VASP, in the main cell, begun again by direct minimisation as density mixing had failed (217 atoms): 11,534 s on 32 vCPUs (AMD EPYC).", "r²SCAN relaxation and displacements, in VASP, in the small cell (65 atoms): 955 s on 16 vCPUs (AMD EPYC).", "HSE06 relaxation and displacements, in VASP, in the small cell (65 atoms): 2,453 s on 32 vCPUs (Intel Xeon).", "PBEsol relaxation and displacements, in VASP, in the small cell (65 atoms): 253 s on 16 vCPUs (AMD EPYC).", "RPBE relaxation and displacements, in VASP, in the small cell (65 atoms): 377 s on 16 vCPUs (AMD EPYC).", "r²SCAN single point at another spin, in VASP, in the small cell, 2 runs (65 atoms): 86 to 135 s each on 16 vCPUs (AMD EPYC)."]}